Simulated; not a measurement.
{"formula": "PtPTe", "space_group": "Pbcn", "property": "electric field gradients and quadrupole couplings", "method": {"name": "r²SCAN+rVV10", "program": "dft", "known_error": "In our tests on 74 crystals, 83 quadrupole couplings of various elements lay typically 10% from the measured ones, and within 25% four times in five, though small ones can be far off."}, "notes": ["The gradients are for atoms at rest. Vzz is the tensor's principal value of largest size.", "Spin–orbit coupling is left out, which can move the gradients at and beside Pt and Te. In our tests it moved some heavy elements' by next to nothing, and Bi's in Bi₂Se₃ by over half.", "The remaining notes are on the crystal's structure and ground state.", "Without spin–orbit coupling, a narrow gap in r²SCAN+rVV10 of a compound of Sb, Te, Hg or Tl can be too wide as well as too narrow."], "caution": "Some of these results are doubtful; see the notes after them.", "values": {"sites": {"Pt": {"Vzz_1e21_V_per_m2": null}, "P": {"Vzz_1e21_V_per_m2": -6.8, "asymmetry": 0.9, "Vzz_axis": "at 83° to its shortest bond (to P)"}, "Te": {"Vzz_1e21_V_per_m2": -39.4, "asymmetry": 0.98}}}, "structure": {"cell": {"a": 14.835, "b": 6.038, "c": 6.099}, "sites": [["Pt", "8d", 0.1014, 0.2301, 0.1422], ["P", "8d", 0.0729, 0.1158, 0.7879], ["Te", "8d", 0.1539, 0.3692, 0.5268]], "relaxed_in": "r²SCAN+rVV10", "starting_structure": "a guess, made by putting other elements into a known structure and scaling its cell"}, "ground_state": {"method": "r²SCAN+rVV10", "program": "dft", "energy_above_hull_meV_per_atom": 196, "magnetic_order": "none"}, "notes_on_the_results": {"notes": ["In 10²¹ V/m², Vzz comes out as +17.9 (asymmetry 0.30) at Pt. That isn't given as a value, since it's what is left of large parts that cancel, on which our codes have disagreed.", "By Löwdin's projections, P's p orbital along the axis of Vzz holds 1.31 electrons, and the two across it 1.06 each on average. These counts move charge from anions to cations, so they compare only between sites with like neighbours, and to about 0.03 electron. In our tests such counts followed large changes of a gradient, but not always those of about 10%.", "Where the asymmetry is near 1, Vzz's sign and axis say little."]}, "run_times": {"this_property": ["r²SCAN+rVV10 single point with electric field gradients (24 atoms, 72 k-points): 17 s on 16 vCPUs (AMD EPYC).", "r²SCAN+rVV10 single point (24 atoms, 72 k-points): 36 s on 16 vCPUs (AMD EPYC).", "Together these used 14 vCPU-minutes."]}}